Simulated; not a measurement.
{"property": "how strain changes a point defect's energies", "host": "silicon", "formula": "Si", "defect": "B on a site of Si paired with Ga on a site of Si", "symbol": "B_Si–Ga_Si", "method": "Plane-wave PAW DFT, in a supercell of 256 sites with one k-point away from Γ, Gaussian smearing of 0.01 eV and no symmetry, at 0 K and without vibrations, dispersion or spin–orbit coupling. Each charge starts from its own lowest site, structure and spin, which a search of many sites, rebonded shapes and random moves had found in r²SCAN and HSE06, without strain and with an older build. HSE06 relaxed the atoms to 0.005 eV/Å without strain, and to 0.01 at each strain of the series. DD-r²SCAN, r²SCAN and HSEsol each moved the atoms again, without strain. Each method has its own lattice and elastic constants, and its cutoff's middle is 390 eV in HSE06, 450 eV in DD-r²SCAN, 450 eV in r²SCAN and 570 eV in HSEsol. DD-r²SCAN is a dielectric-dependent global hybrid on r²SCAN, whose 8.5% of exact exchange is the inverse of r²SCAN's optical permittivity. G₀W₀ gives only the slope of the host's gap, on r²SCAN's orbitals and lattice and among 6×6×6 k-points, and warned that its gap or screening isn't converged. Each relaxed cell was searched for lower electronic states, with an open shell's net spin held. A strained one starts from the unstrained structure and magnetic order, so another form may come lower under strain. Dipoles come from the stress less the perfect supercell's, averaged over the defect's own symmetry. Charged formation energies have Kumagai and Oba's correction, with r²SCAN's static permittivity and its slope in the strain. Their dipoles take the band edge's own slope, in place of the program's estimated offset.", "known_error": "Against measurements, and as a share of their mean size, HSE06 missed the volumes of 12 dopants in Si, Ge, GaAs and diamond by 20% on average, the pressure shifts of 16 levels in Si, Ge, GaAs and InP by 19%, and the traceless dipoles of 6 defects in Si and diamond by 26%, with every clear sign right. Most of those levels' shifts are largely the band's own. No other host was checked, and so no oxide or nitride.", "definitions": "Strain and stress are positive in tension. The conventional cell's a lies along x and its b in the plane of x and y, and tensors are listed as xx, yy, zz, yz, xz and xy. The elastic dipole is minus the formation energy's slope in the strain, with the atoms' chemical potentials fixed. The relaxation volume is that energy's slope in the pressure, where 1 Å³ is 6.24 meV/GPa. It's the crystal's change of volume at a fixed number of sites. An atom's listed neighbours are only its nearest, and may leave out bonds that are over about a tenth longer. A charged defect's values depend on where its electrons go, and have the Fermi level tied to the valence band's top unless they name the conduction band. Where a strain splits either edge, dipoles and slopes take its mean, while the series takes the highest valence state and the lowest conduction one. Under biaxial strain the crystal is a film on the named plane with a free face, and under uniaxial stress a bar along the named direction with free sides, both by linear elasticity. Slopes are for the printed orientation under each equivalent plane or direction. The series takes at each sign the one that lowers the energy most, as if the defect could turn. Each charge is oriented and turned by itself, so the difference of two charges' printed slopes needn't be a level's.", "notes": ["At the charge 0: Another spin lay close in the search, so the spin is uncertain.", "At the charge -2: In the search this pair lay above its separated parts at every Fermi level, so it isn't bound, and would last only while they can't move.", "r²SCAN has no value for the charge 0, since an atom moved 0.39 Å from HSE06's structure.", "At a biaxial strain of -2% in HSE06, the charge 0 may have changed its form, as an atom moved 0.41 Å."], "host_crystal": {"space_group": "Fd-3m", "a_b_c_Å": {"HSE06": [5.439, 5.439, 5.439], "DD-r²SCAN": [5.438, 5.438, 5.438], "r²SCAN": [5.444, 5.444, 5.444], "HSEsol": [5.415, 5.415, 5.415]}, "volume_per_atom_Å3": {"HSE06": 20.11, "DD-r²SCAN": 20.1, "r²SCAN": 20.17, "HSEsol": 19.85}, "bulk_modulus_GPa": {"HSE06": 98, "DD-r²SCAN": 99, "r²SCAN": 97, "HSEsol": 101}, "elastic_constants_in_HSE06_GPa": {"C11": 169, "C12": 63, "C44": 81}, "band_gap_eV": {"HSE06": 1.14, "DD-r²SCAN": 1.13, "r²SCAN": 0.77, "HSEsol": 1.04}, "gap_under_pressure_meV_per_GPa": {"HSE06": -17.8, "DD-r²SCAN": -17.0, "r²SCAN": -17.7, "HSEsol": -17.0, "G₀W₀": -15.4}, "dipole_to_add_per_unit_charge_for_the_conduction_band_in_HSE06_eV": [-1.7, -1.7, -1.7, 0.0, 0.0, 0.0]}, "states": [{"charge": 0, "net_spin_μB": 0, "structure_in_HSE06": {"point_group_within_0.04_Å": "3m", "in_words": "One Ga has 3 Si at 2.37 Å, and lies 0.21 Å from a site of Si, which in the perfect crystal has 4 neighbours at a mean 2.35 Å. One B has 3 Si at 2.04 Å, and lies 0.48 Å from a site of Si, which in the perfect crystal has 4 neighbours at a mean 2.35 Å.", "nearest_atoms_Å": ["B -0.88 0.88 0.88", "Ga 0.88 -0.88 -0.88", "Si 0.64 1.84 1.84", "Si -1.84 1.84 -0.64", "Si -1.84 -0.64 1.84", "Si 2.14 0.69 -2.14", "Si 2.14 -2.14 0.69", "Si -0.69 -2.14 -2.14"]}, "Bader_charges_and_volumes_in_HSE06": "Ga +0.29 e and 20.6 Å³; B -1.64 e and 20.8 Å³", "elastic_dipole_eV": {"HSE06": [-4.0, -4.0, -4.0, -1.4, 1.4, 1.4], "DD-r²SCAN": [-4.8, -4.8, -4.8, -2.0, 2.0, 2.0], "HSEsol": [-5.1, -5.1, -5.1, -2.2, 2.2, 2.2]}, "relaxation_volume_Å3": {"HSE06": -6.6, "DD-r²SCAN": -7.8, "HSEsol": -8.0}, "slopes_of_the_formation_energy": {"meV_per_%_of_biaxial_strain": {"(0 0 1), (0 1 0), (1 0 0)": {"HSE06": 51, "DD-r²SCAN": 61, "HSEsol": 62}}, "meV_per_%_of_strain_under_uniaxial_stress": {"[1 1 0], [1 0 1], [0 1 -1]": {"HSE06": 8, "DD-r²SCAN": 8, "HSEsol": 5}, "[1 -1 0], [1 0 -1], [0 1 1]": {"HSE06": 39, "DD-r²SCAN": 49, "HSEsol": 53}}}}, {"charge": -1, "net_spin_μB": 1, "structure_in_HSE06": {"point_group_within_0.04_Å": "3m", "in_words": "One Ga has 1 B at 2.34 Å and 3 Si at 2.42 Å, and lies 0.23 Å from a site of Si, which in the perfect crystal has 4 neighbours at a mean 2.35 Å. One B has 3 Si at 2.04 Å and 1 Ga at 2.34 Å, and lies 0.21 Å from a site of Si, which in the perfect crystal has 4 neighbours at a mean 2.35 Å. The largest moments, in μB, are 0.20 on B and 0.14 on Ga.", "nearest_atoms_Å": ["B -0.68 0.68 0.68", "Ga 0.68 -0.68 -0.68", "Si 0.67 1.77 1.77", "Si -1.77 1.77 -0.67", "Si -1.77 -0.67 1.77", "Si -0.59 -2.13 -2.13", "Si 2.13 0.59 -2.13", "Si 2.13 -2.13 0.59"]}, "Bader_charges_and_volumes_in_HSE06": "Ga +0.39 e and 18.2 Å³; B -1.63 e and 18.7 Å³", "elastic_dipole_eV": {"HSE06": [-7.8, -7.8, -7.8, -1.7, 1.7, 1.7], "DD-r²SCAN": [-8.1, -8.1, -8.1, -1.8, 1.8, 1.8], "r²SCAN": [-8.3, -8.3, -8.3, -1.9, 1.9, 1.9], "HSEsol": [-8.4, -8.4, -8.4, -1.9, 1.9, 1.9]}, "relaxation_volume_Å3": {"HSE06": -12.8, "DD-r²SCAN": -13.1, "r²SCAN": -13.7, "HSEsol": -13.4}, "relaxation_volume_with_the_Fermi_level_at_the_conduction_band_Å3": {"HSE06": -9.9, "DD-r²SCAN": -10.4, "r²SCAN": -10.9, "HSEsol": -10.6}, "slopes_of_the_formation_energy": {"meV_per_%_of_biaxial_strain": {"(0 0 1), (0 1 0), (1 0 0)": {"HSE06": 98, "DD-r²SCAN": 102, "r²SCAN": 105, "HSEsol": 104}}, "meV_per_%_of_strain_under_uniaxial_stress": {"[1 1 0], [1 0 1], [0 1 -1]": {"HSE06": 28, "DD-r²SCAN": 29, "r²SCAN": 29, "HSEsol": 28}, "[1 -1 0], [1 0 -1], [0 1 1]": {"HSE06": 64, "DD-r²SCAN": 67, "r²SCAN": 69, "HSEsol": 68}}}}, {"charge": -2, "net_spin_μB": 0, "structure_in_HSE06": {"point_group_within_0.04_Å": "3m", "in_words": "One B has 3 Si at 2.04 Å and 1 Ga at 2.14 Å, and lies on a site of Si, which in the perfect crystal has 4 neighbours at a mean 2.35 Å. One Ga has 1 B at 2.14 Å and 3 Si at 2.43 Å, and lies 0.33 Å from a site of Si, which in the perfect crystal has 4 neighbours at a mean 2.35 Å.", "nearest_atoms_Å": ["Ga -0.62 0.62 0.62", "B 0.62 -0.62 -0.62", "Si -0.63 -1.76 -1.76", "Si 1.76 0.63 -1.76", "Si 1.76 -1.76 0.63", "Si 0.54 2.13 2.13", "Si -2.13 2.13 -0.54", "Si -2.13 -0.54 2.13"]}, "Bader_charges_and_volumes_in_HSE06": "B -1.48 e and 17.1 Å³; Ga +0.43 e and 17.3 Å³", "elastic_dipole_eV": {"HSE06": [-8.7, -8.7, -8.7, 0.3, -0.3, -0.3], "DD-r²SCAN": [-9.0, -9.0, -9.0, 0.2, -0.2, -0.2], "r²SCAN": [-8.9, -8.9, -8.9, 0.2, -0.2, -0.2], "HSEsol": [-9.2, -9.2, -9.2, 0.2, -0.2, -0.2]}, "relaxation_volume_Å3": {"HSE06": -14.3, "DD-r²SCAN": -14.5, "r²SCAN": -14.8, "HSEsol": -14.6}, "relaxation_volume_with_the_Fermi_level_at_the_conduction_band_Å3": {"HSE06": -8.6, "DD-r²SCAN": -9.1, "r²SCAN": -9.1, "HSEsol": -9.2}, "slopes_of_the_formation_energy": {"meV_per_%_of_biaxial_strain": {"(0 0 1), (0 1 0), (1 0 0)": {"HSE06": 110, "DD-r²SCAN": 114, "r²SCAN": 113, "HSEsol": 113}}, "meV_per_%_of_strain_under_uniaxial_stress": {"[1 1 0], [1 0 1], [0 1 -1]": {"HSE06": 54, "DD-r²SCAN": 56, "r²SCAN": 55, "HSEsol": 55}, "[1 -1 0], [1 0 -1], [0 1 1]": {"HSE06": 48, "DD-r²SCAN": 51, "r²SCAN": 50, "HSEsol": 50}}}}], "levels": [{"transition": "(0/-1)", "above_the_valence_band_eV": {"HSE06": 0.22, "DD-r²SCAN": 0.16, "HSEsol": 0.15}, "growth_of_its_distance_from_the_valence_band_meV_per_GPa": {"HSE06": -39, "DD-r²SCAN": -33, "HSEsol": -33}, "growth_of_its_distance_from_the_conduction_band_meV_per_GPa": {"HSE06": 21, "DD-r²SCAN": 16, "HSEsol": 16}}, {"transition": "(-1/-2)", "above_the_valence_band_eV": {"HSE06": 0.43, "DD-r²SCAN": 0.44, "r²SCAN": 0.29, "HSEsol": 0.38}, "growth_of_its_distance_from_the_valence_band_meV_per_GPa": {"HSE06": -9, "DD-r²SCAN": -9, "r²SCAN": -7, "HSEsol": -8}, "growth_of_its_distance_from_the_conduction_band_meV_per_GPa": {"HSE06": -8, "DD-r²SCAN": -8, "r²SCAN": -11, "HSEsol": -9}}], "agreement_of_the_methods": "Each of the defect's volumes and slopes has 3 to 4 methods. Of the 18 that aren't close to zero, they agree on every sign, and their range is a median 8% of the largest size. They agree on the order of the charges' volumes.", "series_in_HSE06": {"hydrostatic_pressure": {"volume_change_%": [-1.5, 0.0, 1.5], "pressure_GPa": [1.52, 0.0, -1.42], "band_gap_eV": [1.109, 1.136, 1.162], "charge_0": {"change_in_formation_energy_meV": [-68, 0, 54], "mean_distance_from_Ga_to_its_3_nearest_Si_Å": [2.369, 2.373, 2.379], "mean_distance_from_B_to_its_3_nearest_Si_Å": [2.025, 2.035, 2.046]}, "charge_-1": {"change_in_formation_energy_meV": [-121, 0, 112], "mean_distance_from_Ga_to_its_1_nearest_B_Å": [2.306, 2.34, 2.376], "mean_distance_from_B_to_its_3_nearest_Si_Å": [2.033, 2.044, 2.056]}, "charge_-2": {"change_in_formation_energy_meV": [-136, 0, 127], "mean_distance_from_B_to_its_3_nearest_Si_Å": [2.032, 2.044, 2.056], "mean_distance_from_Ga_to_its_1_nearest_B_Å": [2.127, 2.141, 2.153]}, "(0/-1)_above_the_valence_band_eV": [0.166, 0.219, 0.277], "(-1/-2)_above_the_valence_band_eV": [0.415, 0.429, 0.443]}, "biaxial_strain_on_(0 0 1)_unless_another_is_named": {"strain_%": [-2.0, -1.0, 0.0, 1.0, 2.0], "stress_GPa": [-3.92, -1.9, 0.0, 1.8, 3.49], "volume_change_per_unit_strain": 1.26, "band_gap_eV": [0.89, 1.015, 1.136, 0.965, 0.799], "rise_of_the_valence_top_beyond_its_mean_slope_meV": [97, 46, 0, 86, 169], "what_spin–orbit_coupling_would_add_to_that_rise_meV": [0, 0, 0, -14, -16], "charge_0": {"change_in_formation_energy_meV": [-191, -67, 0, 38, 54], "mean_distance_from_Ga_to_its_3_nearest_Si_Å": [2.397, 2.37, 2.373, 2.378, 2.386], "mean_distance_from_B_to_its_3_nearest_Si_Å": [2.021, 2.026, 2.035, 2.045, 2.053]}, "charge_-1": {"change_in_formation_energy_meV": [-347, -157, 0, 1, -13], "mean_distance_from_Ga_to_its_1_nearest_B_Å": [2.244, 2.3, 2.34, 2.359, 2.365], "mean_distance_from_B_to_its_3_nearest_Si_Å": [2.026, 2.035, 2.044, 2.054, 2.065]}, "charge_-2": {"change_in_formation_energy_meV": [-424, -204, 0, -65, -131], "mean_distance_from_B_to_its_3_nearest_Si_Å": [2.024, 2.034, 2.044, 2.054, 2.064], "mean_distance_from_Ga_to_its_1_nearest_B_Å": [2.119, 2.13, 2.141, 2.151, 2.161]}, "(0/-1)_above_the_valence_band_eV": [0.063, 0.13, 0.219, 0.182, 0.151], "(-1/-2)_above_the_valence_band_eV": [0.351, 0.381, 0.429, 0.363, 0.312]}, "uniaxial_stress_along_[1 1 0]_unless_another_is_named": {"strain_%": [-1.0, 0.0, 1.0], "stress_GPa": [-1.76, 0.0, 1.7], "volume_change_per_unit_strain": 0.59, "band_gap_eV": [1.027, 1.136, 1.048], "rise_of_the_valence_top_beyond_its_mean_slope_meV": [74, 0, 40], "what_spin–orbit_coupling_would_add_to_that_rise_meV": [-13, 0, -5], "charge_0": {"direction": ["[1 -1 0]", null, "[1 1 0]"], "change_in_formation_energy_meV": [-55, 0, 9], "mean_distance_from_Ga_to_its_3_nearest_Si_Å": [2.377, 2.373, 2.38], "mean_distance_from_B_to_its_3_nearest_Si_Å": [2.032, 2.035, 2.041]}, "charge_-1": {"direction": ["[1 -1 0]", null, "[1 1 0]"], "change_in_formation_energy_meV": [-147, 0, -12], "mean_distance_from_Ga_to_its_1_nearest_B_Å": [2.305, 2.34, 2.342], "mean_distance_from_B_to_its_3_nearest_Si_Å": [2.041, 2.044, 2.05]}, "charge_-2": {"direction": ["[1 1 0]", null, "[1 -1 0]"], "change_in_formation_energy_meV": [-203, 0, -32], "mean_distance_from_B_to_its_3_nearest_Si_Å": [2.038, 2.044, 2.047], "mean_distance_from_Ga_to_its_1_nearest_B_Å": [2.138, 2.141, 2.149]}, "(0/-1)_above_the_valence_band_eV": [0.127, 0.219, 0.199], "(-1/-2)_above_the_valence_band_eV": [0.373, 0.429, 0.409]}}, "run_times": ["HSE06 relaxation and search for lower states of the perfect supercell, in the DFT code (256 atoms): 30 s on one H200.", "HSE06 relaxation and search for lower states, in the DFT code, 3 runs (256 atoms): 45 to 47 s each on one H100.", "HSE06 relaxations and searches for lower states under strain of the perfect supercell, in the DFT code, 2 runs (256 atoms): 59 to 105 s each on one H100.", "HSE06 relaxations and searches for lower states under strain of the perfect supercell, in the DFT code, 2 runs (256 atoms): 61 to 65 s each on one H200.", "HSE06 relaxations and searches for lower states under strain, in the DFT code, 3 runs (256 atoms): 273 to 336 s each on one H100.", "DD-r²SCAN relaxation and search for lower states of the perfect supercell, in the DFT code (256 atoms): 47 s on one H200.", "DD-r²SCAN relaxation and search for lower states, in the DFT code, 3 runs (256 atoms): 60 to 73 s each on one H100.", "r²SCAN relaxation and search for lower states of the perfect supercell, in the DFT code (256 atoms): 158 s on 16 vCPUs (AMD EPYC).", "r²SCAN relaxation and search for lower states, in the DFT code, 3 runs (256 atoms): 168 to 568 s each on 16 vCPUs (AMD EPYC, Intel Xeon).", "HSEsol relaxation and search for lower states of the perfect supercell, in the DFT code (256 atoms): 53 s on one H200.", "HSEsol relaxation and search for lower states, in the DFT code, 3 runs (256 atoms): 70 to 77 s each on one H100."]}